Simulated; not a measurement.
{"formula": "Sc4NTe3", "space_group": "Cmmm", "property": "orbital make-up of the electronic states", "method": {"name": "r²SCAN, with Löwdin's projections of the states", "program": "our DFT code", "known_error": "In our tests on 61 crystals, our DFT code and VASP agreed within 0.05 eV on a centre and 1 point on a share nine times in ten, but another choice of orbitals often changes a share by 10 to 60% of itself, and typically moves a centre by 0.1 eV, or by 0.3 for an early metal's d and 0.7 for a metal's p."}, "notes": ["Our DFT code projects the states on free atoms' orbitals, made orthogonal by Löwdin's method, and our own script averages over energy, so counts and shares are approximate.", "A shell's centre is the mean energy of the middle 80% of its filled states, over all its element's atoms, and its marks are the means around their 10% and 90% points. Its count includes its share of the bonds, so a formally empty shell has one too.", "What a shell has below the lowest energy that is counted, as in the 2s bands of N, O and F, is left out, so its count can be short.", "Energies are from the Fermi level, and states are counted down to −12 eV, or −17 for Te 5s. A shell may have gaps between its marks, so its centre is a mean and needn't be a level. Weight in a distant band can pull a mark far out, and the centre too.", "Densities of states are of both spins, and are converged to about 5%, except beside narrow peaks and in dips. Those at the Fermi level are averaged over about 0.1 eV, so beside a steep edge they take in its tail.", "The rest of the states lies in shells that aren't named, such as most elements' outer s, or in no orbital, as between the atoms. Most metals' empty p shells aren't projected on, so their neighbours' counts and shares take in part of that weight.", "The d shell of Sc is wide enough to take in part of the neighbours' states, so its weight in the filled states and at the Fermi level can be too high.", "These states are calculated without spin–orbit coupling, which would split Te 5p."], "caution": "The crystal's structure or ground state is in some doubt; see the notes after the results.", "values": {"filled_shells": {"Sc 3d": {"electrons_per_atom": 1.8, "centre_eV": -2.62, "lower_mark_eV": -5.3, "upper_mark_eV": -0.3}, "N 2p": {"electrons_per_atom": 4.3, "centre_eV": -4.24, "lower_mark_eV": -5.3, "upper_mark_eV": -3.7}, "Te 5s": {"electrons_per_atom": 1.7, "centre_eV": -12.27, "lower_mark_eV": -13.2, "upper_mark_eV": -10.5}, "Te 5p": {"electrons_per_atom": 4.6, "centre_eV": -3.89, "lower_mark_eV": -5.7, "upper_mark_eV": -1.8}}, "states_at_the_fermi_level_per_eV_per_atom": 0.59, "mean_states_per_eV_per_atom_in_ranges_from_the_fermi_level": {"−1.5 to 0 eV": 0.32, "−0.3 to 0 eV": 0.39, "0 to 0.3 eV": 0.5, "0 to 1.5 eV": 0.88}, "shares_at_the_fermi_level_percent": {"Sc 3d": 85, "Te 5p": 8, "N 2p": 1, "the rest": 6}, "states_at_the_fermi_level_per_eV_per_atom_of_its_element": {"Sc 3d": 1.01, "N 2p": 0.043, "Te 5s": 0.007, "Te 5p": 0.13}}, "structure": {"cell": {"a": 8.004, "b": 11.417, "c": 3.82}, "sites": [["Sc", "4g", 0.3068, 0, 0], ["Sc", "4j", 0, 0.3085, 0.5], ["N", "2c", 0.5, 0, 0.5], ["Te", "2d", 0, 0, 0.5], ["Te", "4e", 0.25, 0.25, 0]], "relaxed_in": "r²SCAN", "starting_structure": "a guess, made by putting other elements into a known structure and scaling its cell"}, "ground_state": {"method": "r²SCAN", "program": "our DFT code", "energy_above_hull_meV_per_atom": 236, "magnetic_order": "ferromagnetic", "kind_of_order_is_decided_in_this_method": false}, "notes_on_the_results": {"notes": ["Within 1.5 eV of the Fermi level the density of states, per eV and atom and averaged over about 0.1 eV, is highest (1.35) at the upper end of that range. Within 1.5 eV of the Fermi level it is lowest (0.18) at −1.25 eV.", "The remaining notes are on the crystal's structure and ground state.", "The crystal's relaxation moved far from the starting structure.", "The magnetic order is undecided, since the lowest states are too close to rank with confidence. DFT often gives a metal weak moments that the real one lacks, so this one's may not be real."]}, "run_times": {"this_property": ["Our DFT code, r²SCAN single point with density of states, 2 runs (8 atoms, 1,700-point k-mesh for the density of states, spin-polarised): 48 s (324 k-points) and 85 s (896 k-points) on 16 vCPUs (AMD EPYC)."]}}